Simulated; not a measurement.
{"formula": "Sc2Ge5", "space_group": "Pmmn", "property": "Bader charges", "method": {"name": "r²SCAN, with Bader's analysis of the density", "program": "our DFT code", "known_error": "In our tests on over 100 crystals, our DFT code's and VASP's mean charges of an element differed by 0.01 e in the median, and by about 0.3 e at most, in perchlorates, where our DFT code's match a calculation with all the electrons."}, "notes": ["Sites are numbered by element in the order of the structure's list, and are given only where an element's atoms differ by 0.05 e or more.", "A Bader charge is not an oxidation state: in a salt it's usually smaller, and in an alloy it also counts how the atoms share the space.", "Our own script averages the atoms' charges, and gives any maximum of the density on a bond between two like atoms of a non-metal or metalloid to those atoms.", "Electrons between the atoms, as in an electride, count as an atom's unless the density has a maximum there."], "values": {"mean_charges_e": {"Sc": 1.5, "Ge": -0.6}, "charges_of_unlike_sites_e": {"Ge1": -0.28, "Ge2": -0.28, "Ge3": -0.9, "Ge4": -0.57, "Ge5": -0.98}, "mean_basin_volumes_Å3": {"Sc": 11.3, "Ge": 21.3}}, "structure": {"origin_choice": 2, "cell": {"a": 3.815, "b": 3.881, "c": 17.408}, "sites": [["Sc", "2a", 0.25, 0.25, 0.1268], ["Sc", "2b", 0.25, 0.75, 0.6928], ["Ge", "2a", 0.25, 0.25, 0.4288], ["Ge", "2a", 0.25, 0.25, 0.5718], ["Ge", "2a", 0.25, 0.25, 0.8345], ["Ge", "2b", 0.25, 0.75, 0.003], ["Ge", "2b", 0.25, 0.75, 0.2616]], "relaxed_in": "r²SCAN", "starting_structure": "a guess, made by putting other elements into a structure that a learned potential had relaxed, and scaling its cell"}, "ground_state": {"method": "r²SCAN", "program": "our DFT code", "energy_above_hull_meV_per_atom": 45, "magnetic_order": "none"}, "run_times": {"this_property": ["Our DFT code, r²SCAN single point with Bader charges (14 atoms, 324 k-points): 17 s on 16 vCPUs (AMD EPYC)."]}}